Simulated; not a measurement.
{"formula": "YAu5", "space_group": "F-43m", "property": "Bader charges", "method": {"name": "r²SCAN, with Bader's analysis of the density", "program": "our DFT code", "known_error": "In our tests on over 100 crystals, our DFT code's and VASP's mean charges of an element differed by 0.01 e in the median, and by about 0.3 e at most, in perchlorates, where our DFT code's match a calculation with all the electrons."}, "notes": ["Sites are numbered by element in the order of the structure's list, and are given only where an element's atoms differ by 0.05 e or more.", "A Bader charge is not an oxidation state: in a salt it's usually smaller, and in an alloy it also counts how the atoms share the space.", "Our own script averages the atoms' charges, and gives any maximum of the density on a bond between two like atoms of a non-metal or metalloid to those atoms.", "Electrons between the atoms, as in an electride, count as an atom's unless the density has a maximum there.", "The values leave out spin–orbit coupling."], "structure": {"cell": {"a": 7.757}, "sites": [["Y", "4a", 0, 0, 0], ["Au", "4c", 0.25, 0.25, 0.25], ["Au", "16e", 0.6247, 0.6247, 0.6247]], "relaxed_in": "r²SCAN", "starting_structure": "a guess, made by putting other elements into a known structure and scaling its cell"}, "values": {"mean_charges_e": {"Y": 1.9, "Au": -0.38}, "charges_of_unlike_sites_e": {"Au1": -0.42, "Au2": -0.37}, "mean_basin_volumes_Å3": {"Y": 15.1, "Au": 20.3}}, "ground_state": {"method": "r²SCAN", "program": "our DFT code", "energy_above_hull_meV_per_atom": 50, "magnetic_order": "none"}, "run_times": {"this_property": ["Our DFT code, r²SCAN single point with Bader charges (6 atoms, 9×9×9 k-mesh): 13 s on 4 vCPUs (AMD EPYC)."]}}